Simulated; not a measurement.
{"formula": "Sr4Bi2O9", "space_group": "P2_1/c", "property": "Bader charges", "method": {"name": "r²SCAN, with Bader's analysis of the density", "program": "our DFT code", "known_error": "In our tests on over 100 crystals, our DFT code's and VASP's mean charges of an element differed by 0.01 e in the median, and by about 0.3 e at most, in perchlorates, where our DFT code's match a calculation with all the electrons."}, "notes": ["Sites are numbered by element in the order of the structure's list, and are given only where an element's atoms differ by 0.05 e or more.", "A Bader charge is not an oxidation state: in a salt it's usually smaller, and in an alloy it also counts how the atoms share the space.", "Our own script averages the atoms' charges, and gives any maximum of the density on a bond between two like atoms of a non-metal or metalloid to those atoms.", "The values leave out spin–orbit coupling.", "The remaining notes are on the crystal's structure and ground state.", "The gap in r²SCAN is typically 20 to 30% too narrow, by our tests."], "structure": {"cell": {"a": 8.45, "b": 6.124, "c": 19.716, "beta": 114.96}, "sites": [["Sr", "4e", 0.0718, 0.0525, 0.8293], ["Sr", "4e", 0.1592, 0.001, 0.6673], ["Sr", "4e", 0.2499, 0.5528, 0.0097], ["Sr", "4e", 0.4177, 0.0477, 0.1667], ["Bi", "2a", 0, 0, 0], ["Bi", "2b", 0.5, 0, 0], ["Bi", "4e", 0.3303, 0.5069, 0.8376], ["O", "4e", 0.0912, 0.2107, 0.5548], ["O", "4e", 0.143, 0.6637, 0.5986], ["O", "4e", 0.1518, 0.0513, 0.3792], ["O", "4e", 0.194, 0.1896, 0.2462], ["O", "4e", 0.2166, 0.7133, 0.2788], ["O", "4e", 0.2256, 0.5388, 0.4666], ["O", "4e", 0.4623, 0.0336, 0.6907], ["O", "4e", 0.4697, 0.2046, 0.9065], ["O", "4e", 0.4967, 0.7176, 0.9353]], "relaxed_in": "r²SCAN", "starting_structure": "a guess, made by putting other elements into another crystal's structure, and relaxing or resizing it with learned potentials"}, "values": {"mean_charges_e": {"Sr": 1.62, "Bi": 2.54, "O": -1.28}, "charges_of_unlike_sites_e": {"O1": -1.29, "O2": -1.3, "O3": -1.27, "O4": -1.33, "O5": -1.34, "O6": -1.25, "O7": -1.28, "O8": -1.24, "O9": -1.24}, "mean_basin_volumes_Å3": {"Sr": 16.7, "Bi": 12.9, "O": 15.4}}, "ground_state": {"method": "r²SCAN", "program": "our DFT code", "energy_above_hull_meV_per_atom": 0, "magnetic_order": "none"}, "run_times": {"this_property": ["Our DFT code, r²SCAN single point with Bader charges (60 atoms, 50 k-points): 56 s on 16 vCPUs (AMD EPYC)."]}}